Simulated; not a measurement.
{"formula": "Ag2WS4", "space_group": "P-42m", "property": "Raman spectrum", "method": {"name": "harmonic modes at Γ, from force constants by displacements in r²SCAN+rVV10, and Born charges and Raman tensors by perturbation theory in r²SCAN, with Placzek's formula for a powder's areas at 532 nm and 300 K, off resonance", "program": "The DFT code, with our own scripts for the modes, their symmetries and their areas", "known_error": "In our tests on 40 insulators, half of 110 measured Raman lines were met within 1.4%, and nine in ten within 7%; the line of largest area was the one that is measured strongest in 8 of 10 crystals (whose spectra we took from memory), and no efficiency was set against a measured one."}, "notes": ["Strongest means of largest area. Widths aren't calculated, and a narrow line may stand taller.", "Only a few kinds of bond are examined in naming a mode's motion, so it may also stretch others.", "Polar modes are given at their transverse frequencies, with only the Raman area that is scattered within about 15 cm⁻¹ of those. Their longitudinal and oblique waves scatter at other frequencies, and are left out of the lines, the total and the shares.", "Stability away from Γ wasn't calculated.", "The values leave out spin–orbit coupling.", "The remaining notes are on the crystal's structure and ground state.", "r²SCAN+rVV10 puts Cu's and Ag's filled d levels too high, so such a compound's gap is typically 0.6 to 1.1 eV too narrow, and can close."], "caution": "Some of these results are doubtful; see the notes after them.", "structure": {"cell": {"a": 5.859, "c": 5.283}, "sites": [["Ag", "2e", 0.5, 0, 0], ["W", "1a", 0, 0, 0], ["S", "4n", 0.2129, 0.2129, 0.2614]], "relaxed_in": "r²SCAN+rVV10", "starting_structure": "a guess, made by putting other elements into another crystal's structure, and relaxing or resizing it with learned potentials"}, "values": {"lines_allowed_by_symmetry": 11, "strongest_line_cm-1": 226, "strongest_line_percent_of_area": 33, "strongest_line_efficiency_1e-9_per_cm_per_sr": 1500, "total_efficiency_1e-9_per_cm_per_sr": 4500, "lines": [{"frequency_cm-1": 53, "symmetry": "E", "area_percent_of_strongest": 30, "kinetic_energy_and_motion": "Ag 73%, S 18%"}, {"frequency_cm-1": 91, "symmetry": "B2", "area_percent_of_strongest": 15, "kinetic_energy_and_motion": "Ag 48%, W 43%"}, {"frequency_cm-1": 136, "symmetry": "E", "area_percent_of_strongest": 5, "kinetic_energy_and_motion": "Ag 67%, W 23%"}, {"frequency_cm-1": 178, "symmetry": "E", "area_percent_of_strongest": 10, "kinetic_energy_and_motion": "S 82%"}, {"frequency_cm-1": 193, "symmetry": "B2", "area_percent_of_strongest": 2, "kinetic_energy_and_motion": "S 88%"}, {"frequency_cm-1": 226, "symmetry": "A1", "area_percent_of_strongest": 100, "kinetic_energy_and_motion": "S 100%"}, {"frequency_cm-1": 267, "symmetry": "E", "area_percent_of_strongest": 9, "kinetic_energy_and_motion": "S 84%"}, {"frequency_cm-1": 291, "symmetry": "B1", "area_percent_of_strongest": 41, "kinetic_energy_and_motion": "S 100%"}, {"frequency_cm-1": 421, "symmetry": "E", "area_percent_of_strongest": "<1", "kinetic_energy_and_motion": "S 81%, W 18%; stretches W–S"}, {"frequency_cm-1": 421, "symmetry": "B2", "area_percent_of_strongest": "<1", "kinetic_energy_and_motion": "S 79%, W 21%; stretches W–S"}, {"frequency_cm-1": 447, "symmetry": "A1", "area_percent_of_strongest": 89, "kinetic_energy_and_motion": "S 100%; stretches W–S"}], "optical_modes_by_where_symmetry_allows_them": {"Raman": "2A1 + B1", "Raman and infrared": "3B2 + 5E", "neither Raman nor infrared": "2A2"}, "mean_electronic_permittivity": 4.98}, "ground_state": {"method": "r²SCAN+rVV10", "program": "dft", "energy_above_hull_meV_per_atom": 128, "magnetic_order": "none"}, "notes_on_the_results": {"notes": ["The line at 447 cm⁻¹ is 89% as strong as the strongest, so a small error could make them change places.", "In the vibration at 226 cm⁻¹, with the largest move of an atom taken as 0.1 Å, the first-order changes of length include +0.05 Å for Ag–S (2.51 Å long).", "With a least direct gap of only 1.45 eV in r²SCAN+rVV10, the Raman strengths are rough, and in our test a gap of 1.2 eV gave ZnO the wrong strongest line. They grow fast as a gap narrows, so any error in the gap shows in them, and a laser of 2.33 eV that is near the real gap, or above it, gives other strengths, by resonance.", "The remaining notes are on the crystal's structure and ground state.", "Another structure of this formula, one built by analogy with a form of Cu₂WS₄, in space group I-42m, lies 21 meV per atom below the crystal."]}, "run_times": {"this_property": ["r²SCAN+rVV10 finite-difference Γ-point phonons with their ground state (7 atoms, 128 k-points): 21 s on 16 vCPUs (AMD EPYC).", "r²SCAN DFPT permittivity and Born charges with their ground state (7 atoms, 128 k-points, further k-points of its own for the field's response): 10 s on 16 vCPUs (AMD EPYC).", "r²SCAN DFPT Raman tensors and χ⁽²⁾ with their ground state (7 atoms, 80 k-points, further k-points of its own for the field's response): 33 s on 16 vCPUs (AMD EPYC).", "Together these used 17 vCPU-minutes."]}}